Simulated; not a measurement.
{"formula": "La20Cr8C12Te7", "space_group": "Fm-3m", "property": "altermagnetism and spin splitting", "method": {"name": "r²SCAN", "program": "dft", "known_error": "Its classing of a given order agreed with a second analysis for all 137 antiferromagnets in our tests, so it is as sure as the calculated order and structure."}, "notes": ["The values leave out spin–orbit coupling.", "The remaining notes are on the crystal's structure and ground state.", "r²SCAN can give a metal moments that are too large, or that the real one lacks, and can choose the wrong order."], "structure": {"cell": {"a": 16.494}, "sites": [["La", "32f", 0.3654, 0.3654, 0.3654], ["La", "48h", 0, 0.1716, 0.1716], ["Cr", "32f", 0.1963, 0.1963, 0.1963], ["C", "48g", 0.1049, 0.25, 0.25], ["Te", "4a", 0, 0, 0], ["Te", "24e", 0.2851, 0, 0]], "relaxed_in": "r²SCAN", "starting_structure": "a guess, made by putting other elements into another crystal's structure, and relaxing or resizing it with learned potentials"}, "values": {"is_altermagnet": false, "largest_spin_moment_within_a_sphere_μB": 0.99, "best_other_order_less_best_altermagnet_meV_per_magnetic_atom": -75}, "ground_state": {"method": "r²SCAN", "program": "dft", "energy_above_hull_meV_per_atom": 0, "magnetic_order": "antiferromagnetic"}, "notes_on_the_results": {"notes": ["In the calculated order, spins are parallel out to 2.51 Å, and opposed in all of the Cr–Cr pairs at 6.48 Å and in all at 6.94 Å. The real crystal's pattern can be another.", "It isn't an altermagnet, since an inversion takes one spin's atoms to the other's, which makes the two spins' bands the same at every k-point. Of the orders that were searched, the best altermagnet lies 75 meV per Cr higher. That compares the best order of each sort on the structure and k-points of the search's rougher runs, and so leaves out what each gains by relaxing."]}}